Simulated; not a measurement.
{"formula": "Y5AlGe2", "space_group": "I4/mcm", "property": "Bader charges", "method": {"name": "r²SCAN, with Bader's analysis of the density", "program": "our DFT code", "known_error": "In our tests on over 100 crystals, our DFT code's and VASP's mean charges of an element differed by 0.01 e in the median, and by about 0.3 e at most, in perchlorates, where our DFT code's match a calculation with all the electrons."}, "notes": ["Sites are numbered by element in the order of the structure's list, and are given only where an element's atoms differ by 0.05 e or more.", "A Bader charge is not an oxidation state: in a salt it's usually smaller, and in an alloy it also counts how the atoms share the space.", "Our own script averages the atoms' charges, and gives any maximum of the density on a bond between two like atoms of a non-metal or metalloid to those atoms.", "Electrons between the atoms, as in an electride, count as an atom's unless the density has a maximum there."], "structure": {"cell": {"a": 7.802, "c": 13.737}, "sites": [["Y", "4c", 0, 0, 0], ["Y", "16l", 0.1613, 0.6613, 0.1414], ["Al", "4a", 0, 0, 0.25], ["Ge", "8h", 0.3567, 0.8567, 0]], "relaxed_in": "r²SCAN", "starting_structure": "a guess, made by putting other elements into a known structure and scaling its cell"}, "values": {"mean_charges_e": {"Y": 1.39, "Al": -2.53, "Ge": -2.15}, "charges_of_unlike_sites_e": {"Y1": 1.48, "Y2": 1.37}, "mean_basin_volumes_Å3": {"Y": 19.5, "Al": 44.3, "Ge": 32.6}, "electrons_outside_the_atoms_per_formula_unit": null}, "ground_state": {"method": "r²SCAN", "program": "our DFT code", "energy_above_hull_meV_per_atom": 36, "magnetic_order": "antiferromagnetic"}, "notes_on_the_results": {"notes": ["The density has maxima away from the nuclei, whose electrons belong to no atom.", "Some maxima of the density away from the nuclei are so faint that a small change of the density could remove them, so we give no value for the electrons outside the atoms. Summed over a formula unit's atoms, the charges equal the number of those electrons, so the mean charges share that doubt.", "The remaining notes are on the crystal's structure and ground state.", "Each spin is spread over several atoms or lies between them. The spin density's absolute value adds up to 0.83 μB per formula unit, and the moments within atomic spheres, without their signs, to 0.18. The state that counts as parallel spins has a net moment of 0.66 μB per formula unit. DFT often gives a metal weak moments that the real one lacks, so this one's may not be real."]}, "run_times": {"this_property": ["Our DFT code, r²SCAN single point with Bader charges (16 atoms, 245 k-points, spin-polarised): 5.3 min on 4 vCPUs (Intel Xeon)."]}}